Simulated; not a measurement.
{"property": "nucleation of a metal on a surface: a small cluster, flat against heaped", "metal": "W", "atoms": 4, "substrate": "bare β-Si₃N₄(0001)", "series": ["W clusters on bare β-Si₃N₄(0001), by the number of atoms", "Clusters of 4 atoms on bare β-Si₃N₄(0001), by the metal", "Clusters of 4 W atoms, by the substrate"], "slab": "The slab was cut from the bulk crystal, with five atomic planes. Its lowest layers are held at the bulk's places, and their cut bonds are capped with H. Its top was annealed with the learned potential PET-MAD-S 1.6, and r²SCAN+rVV10 then chose among several forms. Its cell has 123 atoms. This is the cleaved face, whose threefold Si and twofold N atoms have states in the gap. The crystal's own narrow channels run straight through the slab, to its held back. So a structure in which the slab's atoms have moved far can count some of that gain as binding.", "method": "Plane-wave PAW DFT, with a dipole correction, a 2×2 k-mesh and 0.03 eV of Gaussian smearing, from which the energies are extrapolated to none. r²SCAN+rVV10 (cutoff 510 eV) chose the structures. PBEsol (510 eV) and rev-vdW-DF2 (510 eV) relaxed those again wherever they give a value, with no wider search. All are on r²SCAN+rVV10's lattice. HSE06+D3(BJ) (510 eV) gives single points on r²SCAN+rVV10's structures. In the DFT code each final energy had a search for lower electronic states with collinear spins, which doesn't try every magnetic order. There is no spin–orbit, zero-point or thermal term, and no vibrations were calculated. The free atom is in each method's lowest state, which needn't be the real atom's.", "search": "The learned potentials PET-MAD-S v1.6.0 and PET-OMat-S v1.0.0 (with D3) and a third one relaxed 450 random, grown and altered starts, and any that split or came within 4.3 Å of its periodic image was dropped. r²SCAN+rVV10 at 450 eV on a 1×1 k-mesh shifted off Γ began to relax 17 of their low structures, and went on with 5, of which 2 had the full settings. A potential also chose some of the relaxations' steps, but every structure here ends on DFT's own forces (at most 0.06 eV/Å, or 0.08 in the other relaxed methods).", "definitions": "A cluster is heaped if an atom sits on top of others, or stands over 1.2 Å above one and clearly further from the slab, so an upright one counts. Any other is called flat, and can be tilted, puckered or even three-dimensional. Either may be a saddle. One under which a bond of the slab has parted counts apart, as reacted. Reactions, alloying and defects weren't searched for. But for their difference, the energies are of the lower of flat and heaped, and a positive binding is a gain.", "known_errors": "This method missed our own marks against measurements. In r²SCAN+rVV10, dimers' binding on metals had a median error of 47% (0.09 eV; always guessing the measured median gives 34%), too strong in 6 of 14, with the right sign in 10 of 11 changes over 0.1 eV. Lone atoms' binding, nearly all on metals, had a median error of 26% (0.53 eV; always guessing the measured median gives 15%), too strong in 21 of 26, with the right sign in 48 of 62 changes over 0.1 eV. Whether the flat cluster of six is the lower gave the observed wetting in 50 of 59 pairs, and wrongly said 'wets' in 9 and 'does not wet' in 0, while guessing that metals alone are wetted gets 50. No nitride, silica or passivated face was among these. A search of twice the effort from another seed, on 25 random pairs of this sort, ended over 0.1 eV lower for 8 of 129 structures and as much higher for 1 (by at most 1.2 eV, or 11% of that one's binding against free atoms). It found 6 forms that the first hadn't, and missed 3. With a denser mesh (and a metal one layer thicker) or a wider sheet, the binding per atom of 12 clusters of four against free atoms moved by at most 0.09 eV (2%). Heaped less flat moved by at most 0.11 eV (10% of its mean size), but for one case whose new search missed the lowest heap, by 2.0 eV.", "doubts": ["Some of these results are doubtful; see the notes after them."], "note": "Its flat form's atoms differ in height by 1.1 Å, so that form isn't a level layer.", "energies_eV": {"heaped less flat, for the whole cluster (positive if flat is lower)": {"r²SCAN+rVV10": -0.48, "PBEsol": -0.64, "rev-vdW-DF2": -0.7, "HSE06+D3(BJ)": -0.6}, "binding per atom, against lone adatoms": {"r²SCAN+rVV10": -0.08, "PBEsol": 0.05, "rev-vdW-DF2": 0.12, "HSE06+D3(BJ)": -0.26}, "binding of the last atom, against a lone adatom": {"r²SCAN+rVV10": -0.71, "PBEsol": -0.37, "rev-vdW-DF2": -0.23}, "energy per atom over the bulk metal": {"r²SCAN+rVV10": 1.74, "PBEsol": 1.68, "rev-vdW-DF2": 1.55}, "binding per atom, against free atoms": {"r²SCAN+rVV10": 6.61, "PBEsol": 7.47, "rev-vdW-DF2": 7.18, "HSE06+D3(BJ)": 6.6}, "binding against two clusters, of 2 and 2 atoms": {"r²SCAN+rVV10": -0.33, "PBEsol": -0.92, "rev-vdW-DF2": -0.44, "HSE06+D3(BJ)": -0.4}}, "agreement_on_the_sign": {"heaped less flat, for the whole cluster (positive if flat is lower)": "all 4 methods agree", "binding per atom, against lone adatoms": "the methods disagree"}, "structures_in_r²SCAN+rVV10": {"surface_cell_ang": [[13.16, 0.0], [-6.58, 11.4]], "flat": {"shape": "planar", "raised_atoms": 0, "distances_between_neighbours_ang": [2.36, 2.49, 2.56, 2.92], "each_atom's_nearest_in_the_slab_ang": ["N 1.93, N 2.06", "N 2.03", "N 1.97, N 2.12, N 2.17", "N 2.00"], "heights_over_the_clean_slab's_highest_atom_but_H_ang": [0.48, 1.23, 0.35, 1.41], "largest_move_of_a_slab_atom_but_H_ang": 0.49, "bader_charge_e": 2.99, "atoms'_Hirshfeld_moments_muB": [0.9, -1.0, -0.3, 0.6], "moment_of_the_cell_muB": 0.0, "highest_filled_and_lowest_empty_level_on_the_mesh_from_the_vacuum_eV": [-4.84, -4.24], "binding_within_the_cluster_lifted_off_and_frozen_eV": 9.11, "binding_of_that_frozen_cluster_to_the_slab_eV": 16.87, "distance_to_its_periodic_image_ang": 8.3, "atoms_from_its_middle_ang": ["W -2.99 0.18 -0.39", "W -0.63 -0.14 0.37", "W 1.99 -1.06 -0.52", "W 1.63 1.02 0.54"], "nearest_slab_atoms_ang": ["N -2.72 1.90 -1.21", "N 3.80 -1.51 -1.14", "N 1.98 2.18 -1.05", "N 0.00 -1.21 -1.24", "N -4.26 -1.25 -1.14", "N 1.95 -0.18 -2.50", "Si -5.27 0.17 -1.15", "Si 3.01 -1.64 -2.71", "Si -0.97 1.88 -1.05", "Si -1.31 -2.40 -1.00", "Si 1.46 -3.72 -1.05", "N 1.88 -2.90 -2.63", "Si 0.19 -0.31 -2.69", "N -4.85 0.98 -2.65", "Si -3.74 2.30 -2.58", "Si 2.58 1.48 -2.53", "Si 1.38 3.86 -1.03", "N -0.47 1.26 -2.64", "Si -3.97 -2.31 -2.49"]}, "heaped": {"shape": "three-dimensional", "raised_atoms": 1, "distances_between_neighbours_ang": [2.49, 2.49, 2.49, 2.5, 2.5, 2.5], "each_atom's_nearest_in_the_slab_ang": ["N 1.99", "N 1.99", "Si 4.28", "N 1.99"], "heights_over_the_clean_slab's_highest_atom_but_H_ang": [1.19, 1.19, 3.21, 1.19], "largest_move_of_a_slab_atom_but_H_ang": 0.4, "bader_charge_e": 2.06, "atoms'_Hirshfeld_moments_muB": [0.0, 0.0, 0.0, 0.0], "moment_of_the_cell_muB": 0.0, "highest_filled_and_lowest_empty_level_on_the_mesh_from_the_vacuum_eV": [-4.75, -3.54], "binding_within_the_cluster_lifted_off_and_frozen_eV": 12.71, "binding_of_that_frozen_cluster_to_the_slab_eV": 13.75, "distance_to_its_periodic_image_ang": 11.0, "atoms_from_its_middle_ang": ["W -0.76 -1.23 -0.51", "W 1.44 -0.04 -0.51", "W 0.00 0.00 1.52", "W -0.68 1.27 -0.51"], "nearest_slab_atoms_ang": ["N -0.21 2.49 -2.00", "N -2.06 -1.42 -2.00", "N 2.26 -1.07 -2.00", "Si 1.12 -2.38 -1.86", "Si 1.50 2.16 -1.86", "Si -2.62 0.22 -1.86", "Si -1.53 -2.26 -3.40", "Si -1.19 2.45 -3.40", "Si 2.72 -0.19 -3.40", "N -2.20 1.02 -3.38", "N 1.99 1.39 -3.38", "N 0.22 -2.42 -3.38"]}}, "states_in_HSE06+D3(BJ)": {"flat": {"moment_of_the_cell_muB": 0.0, "highest_filled_and_lowest_empty_level_on_the_mesh_from_the_vacuum_eV": [-5.07, -3.94]}, "heaped": {"moment_of_the_cell_muB": 0.0, "highest_filled_and_lowest_empty_level_on_the_mesh_from_the_vacuum_eV": [-5.0, -3.21]}, "clean slab": {"band_edges_from_the_vacuum_on_a_3x3_mesh_through_Gamma_eV": [-6.75, -3.02]}, "D3's_part_of_heaped_less_flat_which_can_jump_with_coordination_eV": 0.35}, "lone_adatom": {"binding_against_the_free_atom_eV": {"r²SCAN+rVV10": 6.69, "PBEsol": 7.42, "rev-vdW-DF2": 7.06, "HSE06+D3(BJ)": 6.85}, "in_r²SCAN+rVV10": {"each_atom's_nearest_in_the_slab_ang": ["N 1.95, N 2.17"], "heights_over_the_clean_slab's_highest_atom_but_H_ang": [0.36], "largest_move_of_a_slab_atom_but_H_ang": 0.5, "bader_charge_e": 1.35, "atoms'_Hirshfeld_moments_muB": [1.9], "moment_of_the_cell_muB": 2.0, "highest_filled_and_lowest_empty_level_on_the_mesh_from_the_vacuum_eV": [-5.41, -3.82]}}, "free_atom's_unpaired_electrons": {"r²SCAN+rVV10": 6.0, "PBEsol": 6.0, "rev-vdW-DF2": 6.0, "HSE06+D3(BJ)": 6.0}, "bulk_metal_cohesive_energy_eV": {"r²SCAN+rVV10": 8.35, "PBEsol": 9.14, "rev-vdW-DF2": 8.73}, "clean_slab_in_r²SCAN+rVV10": {"band_edges_from_the_vacuum_on_a_3x3_mesh_through_Gamma_eV": [-6.19, -3.34]}, "other_runs": "Those of the lone adatom, the clean slab and the other references are in this pair's record of two atoms, and each smaller cluster's in its own.", "notes_on_the_results": {"doubts": ["The lone adatom is only metastable. A separate search found one that stretches or opens a bond of the surface, and is more strongly bound by 0.38 eV in PBEsol (5% of its binding), 0.36 eV in rev-vdW-DF2 (5% of its binding) and 0.36 eV in r²SCAN+rVV10 (5% of its binding).", "With 2 W a reacted structure lies lower in r²SCAN+rVV10, so the intact ones that the energies use are only metastable."]}, "run_times": ["relaxations with a learned potential, and not DFT, 5 runs (127 atoms): 1 to 23 s each on one shared H100.", "search for a cluster's structures on the learned potential PET-MAD-S v1.6.0 (127 atoms): 1,106 s on 8 vCPUs (AMD EPYC).", "search for a cluster's structures on the learned potential PET-OMat-S v1.0.0 (127 atoms): 791 s on 8 vCPUs (AMD EPYC).", "r²SCAN+rVV10 points of a first look at a cluster, in the DFT code, 11 runs (127 atoms): 196 to 410 s each on 8 vCPUs (AMD EPYC, Intel Xeon).", "r²SCAN+rVV10 points of a first look at a cluster (first steps chosen on PET-OMat-S v1.0.0, corrected to them), in the DFT code, 2 runs (127 atoms): 414 to 439 s each on 8 vCPUs (Intel Xeon).", "r²SCAN+rVV10 points of a first look at a cluster (first steps chosen on PET-MAD-S v1.6.0, corrected to them), in the DFT code, 4 runs (127 atoms): 242 to 860 s each on 8 vCPUs (AMD EPYC, Intel Xeon).", "r²SCAN+rVV10 points that relax a cluster (first steps chosen on PET-OMat-S v1.0.0, corrected to them), in the DFT code, 2 runs (127 atoms): 64 to 1,100 s each on 8 vCPUs (AMD EPYC, Intel Xeon).", "r²SCAN+rVV10 points that relax a cluster (first steps chosen on PET-MAD-S v1.6.0, corrected to them), in the DFT code (127 atoms): 217 s on 8 vCPUs (AMD EPYC).", "r²SCAN+rVV10 points that relax a cluster, in the DFT code, 2 runs (127 atoms): 41 to 629 s each on 8 vCPUs (AMD EPYC, Intel Xeon).", "r²SCAN+rVV10 points that relax a cluster, with the search for lower states (first steps chosen on PET-OMat-S v1.0.0, corrected to them), in the DFT code (127 atoms): 402 s on 16 vCPUs (AMD EPYC).", "r²SCAN+rVV10 points that relax a cluster, with the search for lower states, in the DFT code (127 atoms): 771 s on 16 vCPUs (Intel Xeon).", "PBEsol points that relax a cluster, with the search for lower states (first steps chosen on PET-OMat-S v1.0.0, corrected to them), in the DFT code (127 atoms): 1,801 s on 16 vCPUs (Intel Xeon).", "rev-vdW-DF2 points that relax a cluster, with the search for lower states (first steps chosen on PET-OMat-S v1.0.0, corrected to them), in the DFT code (127 atoms): 809 s on 16 vCPUs (AMD EPYC).", "HSE06+D3(BJ) single point of a cluster on its slab, with the search for lower states, in the DFT code, 2 runs (127 atoms): 927 to 3,286 s each on 32 vCPUs (AMD EPYC, Intel Xeon).", "r²SCAN+rVV10 single points of a cluster lifted off its slab, with the search for lower states, in the DFT code, 2 runs (4 atoms): 176 to 319 s each on 8 vCPUs (AMD EPYC).", "PBEsol points that relax a cluster, with the search for lower states, in the DFT code (127 atoms): 183 s on 16 vCPUs (AMD EPYC).", "rev-vdW-DF2 points that relax a cluster, with the search for lower states, in the DFT code (127 atoms): 422 s on 16 vCPUs (AMD EPYC)."]}